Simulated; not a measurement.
{"material": "Fm-3m ThP(100) on Cmcm La₃TaO₇(001)", "family": "metals on semiconductors and insulators", "design": {"substrate": "La3TaO7", "film": "ThP", "fit": 1}, "method": "One abrupt interface between two stoichiometric slabs in vacuum, at 0 K, with the film strained to the substrate. Indices are on the axes of each space group's standard setting. Each crystal was relaxed beforehand in r²SCAN+rVV10 in VASP. The learned potential PET-MAD ranked its faces and endings, and with D3 chose the arrangement, and but for magnetic metals and some other magnets set the film's thinning and inner displacements and each slab's far face, which DFT holds as they are. r²SCAN+rVV10 in our DFT code (PAW, 480 eV, dipole correction) relaxed up to 6 Å on each side of the interface, and the same atoms of each slab alone, for up to three pairs of endings. The values are those of the pair with the highest work of separation less the cost of its two cuts, which is the potential's less what the bare slabs gain in DFT. Band edges are those of the unstrained bulk crystals in HSE06, plus any spin–orbit shift from r²SCAN in VASP, lined up by the atoms' potentials in each slab's middle, and followed to the interface along any field there.", "check_against_measurements": {"summary": "The barriers were compared with published measurements on 249 pairs, whatever face was measured and with a pair's two barriers related by its measured gap, and were 0.45 eV off for electrons and 0.53 for holes (root mean square), with the largest misses on wide gaps. Their differences between two substrates under one metal beat predicting none, though for electrons only narrowly without the gaps of over 5 eV, but those between two metals on one substrate didn't: they were 0.44 eV off against 0.38, though 70% of those measured at 0.2 eV or more had the right sign. The works were compared with those of 62 pairs, mostly from liquid drops on ceramics or glass and then raised by 28% (the median by which the solid metals' calculated surface energies exceed their liquids' measured surface tensions), and were 0.76 J/m² too high on average, most of all on nitrides, SiC and diamond, and their differences were worse than predicting none (1.04 against 0.54 J/m²). The dipole is unchecked. Where two metals' barriers were calculated to differ by 0.65 eV or more, the measured difference was typically a third of that, so a ranking of metals is the calculation's, and may not hold in real contacts. The 25 electron barriers that were calculated at 0.6 eV or less, with 1.5 eV or more for holes, were 0.5 eV too low on average. About a fifth of the library was added after this comparison: most of its magnets, ordered alloys and semimetals, every crystal of over 24 atoms, and those with Pr, Nd or a noble gas. Eleven electron barriers with those metals, seven of them Cr's, were then 0.77 eV off, or 0.43 without Cr on BN, which was 2.2 eV too low. Three more were stopped unfinished.", "properties": {"electron barrier": {"bar": "missed, with an error in a change of substrate of 0.63 eV, against a bar of 0.40 and 1.31 for predicting no change", "least_change_taken_as_resolved": "0.65 eV"}, "hole barrier": {"bar": "missed, with an error in a change of substrate of 0.80 eV, against a bar of 0.40 and 1.71 for predicting no change", "least_change_taken_as_resolved": "0.8 eV"}}, "failed": {"a barrier's change between two metals on one substrate": "an error of 0.44 eV, against a bar of 0.40 and 0.38 for predicting no change", "work of separation": "an error in a change of 1.04 J/m², against a bar of 0.45 and 0.54 for predicting no change"}}, "known_limit": "Against measurements of liquid metals on crystals with a gap, this method's works of separation did worse than predicting no change. They are those of ideal, clean faces, and can be many times the measured ones, above all on diamond, SiC and nitrides.", "warnings": ["Nothing tests how far the two crystals would react in time, or whether this interface could be grown. Other faces, endings or oxygen contents can give very different values."], "caution": "Some of these results are doubtful; see the notes after them.", "substrate": {"formula": "La3TaO7", "space_group": "Cmcm", "lattice_lengths_A": [11.17, 7.529, 7.749], "face": "(001)", "cells_in_the_ending": 1, "outer_planes_before_relaxing": "LaTaO₂, O₂ at 0.5 Å, La₂O₃ at 2.2 Å", "on_the_relaxed_bare_face": "each element's outermost atom lies at a depth of 0.0 Å for O, 0.6 Å for La and 0.8 Å for Ta", "hse06_gap_eV": 4.93, "r2scan_rvv10_gap_without_spin_orbit_coupling_eV": 3.94, "spin_orbit_coupling_included": true, "bare_ionisation_energy_eV": 6.74, "bare_electron_affinity_eV": 1.81}, "film": {"formula": "ThP", "space_group": "Fm-3m", "lattice_lengths_A": [5.854, 5.854, 5.854], "face": "(100)", "cells_in_the_ending": 1, "outer_planes_before_relaxing": "ThP, ThP at 2.9 Å", "on_the_relaxed_bare_face": "each element's outermost atom lies at a depth of 0.0 Å for P and 0.3 Å for Th", "note": "The lattice lengths are the unstrained crystal's, and the bare levels the strained film's.", "bare_work_function_eV": 2.94}, "fit": "8 cells of ThP(100) on 3 of La₃TaO₇(001), with [010] along [100], in 126.2 Å² and 229 atoms; the film is strained by −3.5% and −4.6% in the plane and +0.9% along its normal", "values": {"electron_barrier_eV": 1.0, "hole_barrier_eV": 3.93, "work_of_separation_J_per_m2": 1.04, "shortest_distance_across_A": 2.37, "interface_dipole_eV": 0.13}, "standard_errors": {}, "definitions": {"electron_barrier_eV": "The substrate's conduction edge less the Fermi level.", "hole_barrier_eV": "The Fermi level less the substrate's valence edge.", "work_of_separation_J_per_m2": "The energy to part the interface into two relaxed slabs, with the film still strained.", "shortest_distance_across_A": "The shortest distance between an atom of the substrate and one of the film.", "interface_dipole_eV": "How far joining raises the film's levels against the substrate's, from where a common vacuum level puts them."}, "search": ["the learned potential PET-MAD, with D3's dispersion, relaxed 32 placings of 2 pairs of endings, and has a work of separation of 1.03 J/m² for this one", "La₃TaO₇ ends, before relaxing and in one cell of its face, in LaTaO₂, O₂ at 0.5 Å, La₂O₃ at 2.2 Å", "ThP ends, before relaxing and in one cell of its face, in ThP, ThP at 2.9 Å"], "other_endings": ["in the same DFT with La₃TaO₇ ending in La₂O₃, LaTaO₂ at 1.8 Å, O₂ at 2.2 Å, which ranks 0.12 J/m² behind: electron barrier 1.02 eV, hole barrier 3.91 eV, dipole +1.77 eV and work of separation 0.97 J/m², with a bare ionisation energy of 5.09 eV for La₃TaO₇ and Th–O nearest across (its joined cell's furthest atom, of O, moved 1.17 Å)"], "bonding": "shortest distance across 2.37 Å (Th–O, the film's atom first); contacts within 1.17 times their covalent radii and 0.7 Å of both atoms' shortest: Th–O 4.8 per nm² at 2.37–2.44 Å, P–Ta 0.8 per nm² at 2.60 Å, P–La 3.2 per nm² at 3.27–3.45 Å, Th–La 1.6 per nm² at 3.57–3.64 Å", "structure": {"cell_A": [[9.263, 6.243, 0.0], [-10.944, 6.243, 0.0], [0.0, 0.0, 43.2]], "symbols": "La La O O O O O La Ta O O La La O O O O O La Ta O O La La O O O O O La Ta O O La La O O O O O La Ta O O La La O O O O O La Ta O O La La O O O O O La Ta O O La La O O O O O La Ta O O La La O O O O O La Ta O O La La O O O O O La Ta O O La La O O O O O La Ta O O La La O O O O O La Ta O O La La O O O O O La Ta O O La La O O O O O La Ta O O La La O O O O O La Ta O O La La O O O O O La Ta O O Th P Th P Th P Th P Th P Th P Th P Th P Th P Th P Th P Th P Th P Th P Th P Th P Th P Th P Th P Th P Th P Th P Th P Th P Th P Th P Th P Th P Th P Th P Th P Th P", "substrate_atoms": 165, "positions_from_the_learned_potential_A": [[3.19, 9.45, 7.12], [-0.69, 6.83, 7.11], [0.73, 8.9, 7.04], [-2.91, 7.31, 7.07], [-5.68, 5.44, 7.07], [-1.54, 9.79, 8.6], [-8.5, 5.1, 8.6], [-4.1, 6.09, 8.81], [0.4, 9.4, 8.87], [2.34, 9.1, 9.24], [-0.06, 7.49, 9.24], [-2.5, 9.17, 10.85], [-7.56, 5.76, 10.86], [0.13, 9.81, 10.84], [-5.28, 5.26, 10.81], [-2.89, 6.87, 10.81], [2.36, 8.98, 12.49], [0.05, 7.43, 12.49], [-4.21, 6.24, 12.76], [0.42, 9.36, 12.76], [-1.51, 9.75, 13.03], [-8.47, 5.06, 13.03], [3.37, 9.53, 14.7], [-0.84, 6.7, 14.7], [0.7, 8.96, 14.7], [-3.11, 7.21, 14.7], [-5.52, 5.59, 14.7], [-1.51, 9.75, 16.37], [-8.47, 5.06, 16.37], [-4.21, 6.24, 16.63], [0.42, 9.36, 16.63], [2.36, 8.98, 16.9], [0.05, 7.43, 16.9], [-2.52, 9.2, 18.57], [-7.58, 5.79, 18.57], [0.15, 9.77, 18.57], [-5.3, 5.27, 18.57], [-2.9, 6.89, 18.57], [2.32, 8.94, 20.25], [-0.03, 7.42, 20.35], [-4.32, 6.5, 20.43], [0.4, 9.36, 20.59], [-1.51, 9.78, 20.9], [-8.49, 5.04, 20.79], [3.45, 9.53, 22.37], [-0.75, 6.72, 22.54], [0.65, 8.97, 22.56], [-2.99, 7.36, 22.72], [-5.38, 5.69, 22.21], [-0.47, 11.08, 24.09], [-7.03, 4.61, 23.97], [-4.26, 6.13, 24.22], [0.86, 9.72, 24.58], [2.25, 8.28, 24.87], [-0.82, 8.52, 24.83], [-3.55, 9.45, 7.12], [-7.42, 6.83, 7.11], [-6.0, 8.9, 7.04], [1.3, 1.07, 7.07], [7.79, 5.44, 7.07], [2.67, 3.55, 8.6], [4.97, 5.1, 8.6], [-1.57, 12.33, 8.81], [4.61, 3.15, 8.87], [-4.4, 9.1, 9.24], [-6.79, 7.49, 9.24], [1.71, 2.92, 10.85], [5.91, 5.76, 10.86], [4.33, 3.56, 10.84], [-2.75, 11.5, 10.81], [-9.63, 6.87, 10.81], [-4.38, 8.98, 12.49], [-6.68, 7.43, 12.49], [0.0, 0.0, 12.76], [-6.31, 9.36, 12.76], [2.7, 3.5, 13.03], [5.0, 5.06, 13.03], [-3.37, 9.53, 14.7], [-7.57, 6.7, 14.7], [-6.04, 8.96, 14.7], [1.09, 0.97, 14.7], [7.95, 5.59, 14.7], [2.7, 3.5, 16.37], [5.0, 5.06, 16.37], [0.0, 0.0, 16.63], [-6.31, 9.36, 16.63], [-4.38, 8.98, 16.9], [-6.68, 7.43, 16.9], [1.69, 2.96, 18.57], [5.89, 5.79, 18.57], [4.36, 3.53, 18.57], [-2.78, 11.52, 18.57], [-9.63, 6.89, 18.57], [-4.47, 8.98, 20.25], [-6.74, 7.45, 20.21], [-1.65, 12.45, 20.48], [4.62, 3.13, 20.48], [2.62, 3.68, 20.66], [4.94, 5.08, 20.73], [-2.44, 9.67, 23.32], [-7.57, 6.51, 22.51], [-6.55, 8.92, 22.41], [1.15, 1.11, 22.43], [8.08, 5.59, 22.69], [2.76, 3.59, 24.83], [4.82, 4.95, 23.76], [-0.05, 0.59, 24.34], [4.53, 3.07, 24.26], [-4.61, 9.34, 24.96], [-6.36, 7.37, 24.41], [0.66, 3.21, 7.12], [6.05, 6.83, 7.11], [-1.79, 2.66, 7.04], [3.83, 7.31, 7.07], [1.05, 5.44, 7.07], [-4.06, 3.55, 8.6], [-1.76, 5.1, 8.6], [2.64, 6.09, 8.81], [-2.13, 3.15, 8.87], [-0.19, 2.86, 9.24], [6.68, 7.49, 9.24], [-5.03, 2.92, 10.85], [-0.83, 5.76, 10.86], [-2.4, 3.56, 10.84], [1.46, 5.26, 10.81], [3.84, 6.87, 10.81], [-0.17, 2.74, 12.49], [6.79, 7.43, 12.49], [2.53, 6.24, 12.76], [-2.1, 3.12, 12.76], [-4.04, 3.5, 13.03], [-1.73, 5.06, 13.03], [0.84, 3.29, 14.7], [5.9, 6.7, 14.7], [-1.83, 2.72, 14.7], [3.62, 7.21, 14.7], [1.22, 5.59, 14.7], [-4.04, 3.5, 16.37], [-1.73, 5.06, 16.37], [2.53, 6.24, 16.63], [-2.1, 3.12, 16.63], [-0.17, 2.74, 16.9], [6.79, 7.43, 16.9], [-5.05, 2.96, 18.57], [-0.85, 5.79, 18.57], [-2.38, 3.53, 18.57], [1.43, 5.27, 18.57], [3.84, 6.89, 18.57], [-0.19, 2.55, 20.18], [6.78, 7.36, 20.22], [2.57, 6.24, 20.45], [-2.14, 3.05, 20.48], [-4.0, 3.54, 20.7], [-1.39, 4.84, 21.03], [0.78, 3.38, 22.16], [5.94, 6.49, 22.38], [-2.04, 2.5, 22.41], [3.71, 7.21, 22.4], [1.28, 5.65, 22.59], [-3.97, 3.77, 23.74], [-1.97, 4.99, 24.91], [2.82, 6.07, 24.24], [-2.24, 3.17, 24.26], [-0.31, 3.0, 24.19], [6.84, 7.56, 24.84], [1.31, 10.27, 35.93], [2.89, 7.93, 36.16], [2.89, 7.93, 33.11], [1.31, 10.27, 33.12], [1.29, 10.25, 30.16], [2.89, 7.94, 30.14], [2.86, 8.03, 27.21], [1.19, 10.27, 27.08], [-7.21, 7.93, 35.93], [-5.63, 5.59, 36.16], [-5.64, 5.59, 33.11], [-7.21, 7.93, 33.12], [-7.19, 7.96, 30.25], [-5.65, 5.58, 30.24], [-5.72, 5.56, 27.5], [-7.14, 7.93, 27.31], [-3.32, 7.15, 35.93], [-1.74, 4.81, 36.16], [-1.74, 4.81, 33.11], [-3.32, 7.15, 33.12], [-3.32, 7.15, 30.21], [-1.74, 4.82, 30.16], [-1.7, 4.85, 27.24], [-3.41, 7.08, 27.23], [-2.58, 11.05, 35.93], [-1.0, 8.71, 36.16], [-1.01, 8.71, 33.11], [-2.58, 11.05, 33.12], [-2.58, 11.05, 30.16], [-1.02, 8.7, 30.13], [-1.08, 8.61, 27.17], [-2.51, 11.13, 27.01], [-0.16, 2.47, 35.93], [-9.53, 6.37, 36.16], [-9.53, 6.37, 33.11], [-0.16, 2.47, 33.12], [-0.18, 2.48, 30.21], [-9.52, 6.38, 30.27], [-9.48, 6.38, 27.55], [-0.16, 2.41, 27.24], [4.47, 5.59, 35.93], [-4.9, 9.49, 36.16], [-4.9, 9.49, 33.11], [4.47, 5.59, 33.12], [4.46, 5.6, 30.17], [-4.88, 9.51, 30.18], [-4.79, 9.52, 27.29], [4.43, 5.61, 27.13], [-4.06, 3.25, 35.93], [6.79, 7.15, 36.16], [6.78, 7.15, 33.11], [-4.06, 3.25, 33.12], [-4.05, 3.25, 30.17], [6.78, 7.15, 30.14], [6.72, 7.2, 27.21], [-4.05, 3.33, 27.0], [0.58, 6.37, 35.93], [2.15, 4.03, 36.16], [2.15, 4.03, 33.11], [0.57, 6.37, 33.12], [0.59, 6.37, 30.17], [2.15, 4.03, 30.12], [2.19, 3.92, 27.18], [0.66, 6.31, 27.15]], "relaxed_positions_A": [[3.19, 9.45, 7.12], [-0.69, 6.83, 7.11], [0.73, 8.9, 7.04], [-2.91, 7.31, 7.07], [-5.68, 5.44, 7.07], [-1.54, 9.79, 8.6], [-8.5, 5.1, 8.6], [-4.1, 6.09, 8.81], [0.4, 9.4, 8.87], [2.34, 9.1, 9.24], [-0.06, 7.49, 9.24], [-2.5, 9.17, 10.85], [-7.56, 5.76, 10.86], [0.13, 9.81, 10.84], [-5.28, 5.26, 10.81], [-2.89, 6.87, 10.81], [2.36, 8.98, 12.49], [0.05, 7.43, 12.49], [-4.21, 6.24, 12.76], [0.42, 9.36, 12.76], [-1.51, 9.75, 13.03], [-8.47, 5.06, 13.03], [3.37, 9.53, 14.7], [-0.84, 6.7, 14.7], [0.7, 8.96, 14.7], [-3.11, 7.21, 14.7], [-5.52, 5.59, 14.7], [-1.51, 9.75, 16.37], [-8.47, 5.06, 16.37], [-4.21, 6.24, 16.63], [0.42, 9.36, 16.63], [2.36, 8.98, 16.9], [0.05, 7.43, 16.9], [-2.52, 9.2, 18.57], [-7.58, 5.79, 18.57], [0.15, 9.77, 18.57], [-5.3, 5.27, 18.57], [-2.9, 6.89, 18.57], [2.32, 8.96, 20.24], [-0.03, 7.42, 20.36], [-4.3, 6.5, 20.45], [0.39, 9.36, 20.59], [-1.51, 9.79, 20.88], [-8.49, 5.05, 20.78], [3.44, 9.53, 22.38], [-0.72, 6.77, 22.62], [0.68, 8.99, 22.56], [-2.98, 7.36, 22.68], [-5.39, 5.68, 22.21], [-0.44, 11.13, 24.17], [-7.02, 4.6, 23.99], [-4.25, 6.13, 24.21], [0.84, 9.72, 24.58], [2.2, 8.24, 24.87], [-0.86, 8.51, 24.75], [-3.55, 9.45, 7.12], [-7.42, 6.83, 7.11], [-6.0, 8.9, 7.04], [1.3, 1.07, 7.07], [7.79, 5.44, 7.07], [2.67, 3.55, 8.6], [4.97, 5.1, 8.6], [-1.57, 12.33, 8.81], [4.61, 3.15, 8.87], [-4.4, 9.1, 9.24], [-6.79, 7.49, 9.24], [1.71, 2.92, 10.85], [5.91, 5.76, 10.86], [4.33, 3.56, 10.84], [-2.75, 11.5, 10.81], [-9.63, 6.87, 10.81], [-4.38, 8.98, 12.49], [-6.68, 7.43, 12.49], [0.0, 0.0, 12.76], [-6.31, 9.36, 12.76], [2.7, 3.5, 13.03], [5.0, 5.06, 13.03], [-3.37, 9.53, 14.7], [-7.57, 6.7, 14.7], [-6.04, 8.96, 14.7], [1.09, 0.97, 14.7], [7.95, 5.59, 14.7], [2.7, 3.5, 16.37], [5.0, 5.06, 16.37], [0.0, 0.0, 16.63], [-6.31, 9.36, 16.63], [-4.38, 8.98, 16.9], [-6.68, 7.43, 16.9], [1.69, 2.96, 18.57], [5.89, 5.79, 18.57], [4.36, 3.53, 18.57], [-2.78, 11.52, 18.57], [-9.63, 6.89, 18.57], [-4.47, 8.97, 20.24], [-6.77, 7.45, 20.21], [-1.65, 12.45, 20.5], [4.61, 3.13, 20.5], [2.63, 3.69, 20.66], [4.97, 5.07, 20.73], [-2.56, 9.66, 23.39], [-7.57, 6.51, 22.52], [-6.52, 8.88, 22.41], [1.16, 1.12, 22.41], [8.09, 5.58, 22.67], [2.72, 3.59, 24.76], [4.85, 4.91, 23.76], [-0.06, 0.62, 24.33], [4.52, 3.05, 24.27], [-4.56, 9.26, 24.89], [-6.39, 7.34, 24.45], [0.66, 3.21, 7.12], [6.05, 6.83, 7.11], [-1.79, 2.66, 7.04], [3.83, 7.31, 7.07], [1.05, 5.44, 7.07], [-4.06, 3.55, 8.6], [-1.76, 5.1, 8.6], [2.64, 6.09, 8.81], [-2.13, 3.15, 8.87], [-0.19, 2.86, 9.24], [6.68, 7.49, 9.24], [-5.03, 2.92, 10.85], [-0.83, 5.76, 10.86], [-2.4, 3.56, 10.84], [1.46, 5.26, 10.81], [3.84, 6.87, 10.81], [-0.17, 2.74, 12.49], [6.79, 7.43, 12.49], [2.53, 6.24, 12.76], [-2.1, 3.12, 12.76], [-4.04, 3.5, 13.03], [-1.73, 5.06, 13.03], [0.84, 3.29, 14.7], [5.9, 6.7, 14.7], [-1.83, 2.72, 14.7], [3.62, 7.21, 14.7], [1.22, 5.59, 14.7], [-4.04, 3.5, 16.37], [-1.73, 5.06, 16.37], [2.53, 6.24, 16.63], [-2.1, 3.12, 16.63], [-0.17, 2.74, 16.9], [6.79, 7.43, 16.9], [-5.05, 2.96, 18.57], [-0.85, 5.79, 18.57], [-2.38, 3.53, 18.57], [1.43, 5.27, 18.57], [3.84, 6.89, 18.57], [-0.19, 2.56, 20.16], [6.78, 7.36, 20.22], [2.56, 6.25, 20.47], [-2.14, 3.06, 20.51], [-4.0, 3.53, 20.69], [-1.4, 4.86, 20.99], [0.77, 3.39, 22.16], [5.96, 6.53, 22.4], [-1.98, 2.49, 22.41], [3.73, 7.21, 22.38], [1.28, 5.66, 22.57], [-3.95, 3.74, 23.7], [-2.01, 5.04, 24.87], [2.86, 6.05, 24.22], [-2.25, 3.18, 24.31], [-0.31, 3.03, 24.2], [6.82, 7.51, 24.79], [1.24, 10.24, 35.97], [2.82, 7.9, 36.2], [2.82, 7.9, 33.15], [1.24, 10.24, 33.16], [1.23, 10.22, 30.15], [2.82, 7.9, 30.18], [2.78, 7.99, 27.21], [1.12, 10.23, 27.11], [-7.28, 7.9, 35.97], [-5.7, 5.56, 36.2], [-5.71, 5.56, 33.15], [-7.29, 7.9, 33.16], [-7.28, 7.92, 30.26], [-5.71, 5.56, 30.25], [-5.82, 5.54, 27.44], [-7.23, 7.91, 27.34], [-3.39, 7.12, 35.97], [-1.81, 4.77, 36.2], [-1.81, 4.78, 33.15], [-3.39, 7.12, 33.16], [-3.39, 7.12, 30.24], [-1.81, 4.78, 30.18], [-1.78, 4.78, 27.22], [-3.47, 7.05, 27.25], [-2.65, 11.02, 35.97], [-1.07, 8.68, 36.2], [-1.08, 8.68, 33.15], [-2.65, 11.02, 33.16], [-2.65, 11.03, 30.17], [-1.09, 8.67, 30.15], [-1.12, 8.59, 27.14], [-2.6, 11.1, 27.0], [-0.23, 2.43, 35.97], [-9.6, 6.34, 36.2], [-9.6, 6.34, 33.15], [-0.24, 2.44, 33.16], [-0.25, 2.44, 30.21], [-9.6, 6.34, 30.31], [-9.55, 6.34, 27.55], [-0.2, 2.38, 27.24], [4.4, 5.56, 35.97], [-4.97, 9.46, 36.2], [-4.97, 9.46, 33.15], [4.4, 5.56, 33.16], [4.39, 5.57, 30.16], [-4.96, 9.47, 30.2], [-4.87, 9.49, 27.25], [4.38, 5.59, 27.12], [-4.13, 3.21, 35.97], [6.71, 7.12, 36.2], [6.71, 7.12, 33.15], [-4.13, 3.22, 33.16], [-4.12, 3.21, 30.14], [6.71, 7.11, 30.16], [6.66, 7.21, 27.14], [-4.17, 3.31, 27.02], [0.5, 6.34, 35.97], [2.08, 3.99, 36.2], [2.08, 4.0, 33.15], [0.5, 6.34, 33.16], [0.51, 6.34, 30.2], [2.07, 4.01, 30.13], [2.14, 3.89, 27.11], [0.57, 6.27, 27.15]], "largest_force_eV_per_A": 0.05}, "notes_on_the_results": {"warnings": ["The joined cell has rearranged, moving an atom of O in La₃TaO₇ by 1.8 Å, and another search could end elsewhere.", "Alone, the slab of La₃TaO₇ has rearranged, moving an atom of O by 2.1 Å. Its bare levels are that slab's, and the work is measured against it."]}, "run_times": ["structure search with the learned potential PET-MAD and D3 (229 atoms): 659 s on 16 vCPUs (AMD EPYC).", "r²SCAN+rVV10 potentials and edges of a bulk crystal in our DFT code (22 atoms): 7 s on 16 vCPUs (AMD EPYC).", "HSE06 band edges of a bulk crystal in our DFT code (22 atoms): 7 s on 60 vCPUs (AMD EPYC).", "r²SCAN+rVV10 relaxation of a slab in our DFT code, 2 runs (229 atoms): 4,646 to 11,039 s each on 16 vCPUs (Intel Xeon).", "r²SCAN+rVV10 relaxation of a slab in our DFT code, 5 runs (64 to 229 atoms): 71 to 1,979 s each on 16 vCPUs (AMD EPYC, Intel Xeon).", "r²SCAN+rVV10 single point of a slab in our DFT code, 2 runs (229 atoms): 490 to 565 s each on 60 vCPUs (AMD EPYC, Intel Xeon).", "r²SCAN+rVV10 single point of a slab in our DFT code, 3 runs (64 to 165 atoms): 182 to 718 s each on 16 vCPUs (AMD EPYC, Intel Xeon)."]}